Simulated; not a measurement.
{"formula": "Ra2(NO3)(OH)3", "space_group": "P-62m", "property": "effective masses", "method": {"name": "r²SCAN without spin–orbit coupling or phonons, as the bare bands' conductivity masses, averaged over each edge's carriers at 300 K", "program": "The DFT code and BoltzTraP2 26.3.1", "known_error": "We have no test on bands as narrow as its electrons', whose masses depend strongly on the functional, and whose real carriers often hop as small polarons, while in our tests the holes' masses of nine semiconductors were 13% off HSE06's."}, "notes": ["A carrier's mass is the harmonic mean over directions.", "The distance to the next band is the least at one k-point, among the states within 0.1 eV of the edge.", "A density-of-states mass gives the effective density of states at 300 K, and can lie under the conductivity mass where a band isn't parabolic.", "Spin–orbit coupling on its heavy atoms can change the masses markedly.", "The remaining notes are on the crystal's structure and ground state.", "Nearly all the compounds of Ra from which the hull is built are copies of like elements' compounds, so a missing competing phase is likelier than usual.", "The gap in r²SCAN is typically 20 to 30% too narrow, by our tests.", "With spin–orbit coupling a gap in r²SCAN is usually too narrow, so it needn't be nearer the real one than the gap without."], "values": {"electron_mass_mₑ": 7.6, "electron_masses_by_direction_mₑ": {"in the ab plane": 14, "along c": 3.9}, "electron_density_of_states_mass_mₑ": 6.1, "effective_density_of_conduction_states_at_300_K_per_cm3": 3.8e+20, "conduction_bottom_at": "A", "distance_to_the_next_conduction_band_eV": 2.98, "hole_mass_mₑ": 1.3, "hole_masses_by_direction_mₑ": {"in the ab plane": 1.8, "along c": 0.84}, "hole_density_of_states_mass_mₑ": 1.3, "effective_density_of_valence_states_at_300_K_per_cm3": 3.8e+19, "valence_top_at": "A", "distance_to_the_next_valence_band_eV": 0.44}, "structure": {"cell": {"a": 7.114, "c": 3.939}, "sites": [["Ra", "2c", "1/3", "2/3", 0], ["N", "1a", 0, 0, 0], ["H", "3g", 0.3088, 0, 0.5], ["O", "3f", 0.8238, 0, 0], ["O", "3g", 0.4445, 0, 0.5]], "relaxed_in": "r²SCAN", "starting_structure": "a guess, made by putting other elements into another crystal's structure, with its cell estimated from like compounds, by learned potentials and a fit to DFT's volumes"}, "ground_state": {"method": "r²SCAN", "program": "dft", "energy_above_hull_meV_per_atom": 0, "magnetic_order": "none"}, "run_times": {"this_property": ["r²SCAN single point with band energies, 2 runs (12 atoms, 96 k-points): 20 s (bands at 25 k-points) and 28 s (bands at 42 k-points) on 4 vCPUs (Intel Xeon).", "r²SCAN single point with band energies, 3 runs (12 atoms, 96 k-points): from 17 s (bands at 141 k-points) to 30 s (bands at 320 k-points) on 16 vCPUs (Intel Xeon), summing to 71 s.", "BoltzTraP2, band interpolation and Boltzmann transport (12 atoms, 4 bands, 188 irreducible k-points): 4 s on 4 vCPUs (AMD EPYC).", "Together these used 22 vCPU-minutes."]}}